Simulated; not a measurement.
{"material": "P6₄22 TaSi₂(10-10) on F-43m AlP(110)", "family": "metals on semiconductors and insulators", "design": {"substrate": "AlP", "film": "TaSi2", "fit": 1}, "method": "One abrupt interface between two stoichiometric slabs in vacuum, at 0 K, with the film strained to the substrate. Each crystal was relaxed beforehand in r²SCAN+rVV10 in VASP. The learned potential PET-MAD ranked its faces and endings, and with D3 chose the arrangement, and but for a ferromagnet set the film's thinning and inner displacements and each slab's far face, which DFT holds as they are. r²SCAN+rVV10 in our DFT code (PAW, 480 eV, dipole correction) relaxed up to 6 Å on each side of the interface, and the same atoms of each slab alone, for up to three pairs of endings. The values are those of the pair with the highest work of separation less what its two cuts cost in the potential. Band edges are those of the unstrained bulk crystals in HSE06, plus any spin–orbit shift from r²SCAN in VASP, lined up by the atoms' potentials in each slab's middle, and followed to the interface along any field there.", "check_against_measurements": {"summary": "The barriers were compared with published measurements on 249 pairs, whatever face was measured and with a pair's two barriers related by its measured gap, and were 0.45 eV off for electrons and 0.53 for holes (root mean square), with the largest misses on wide gaps. Their differences between two substrates under one metal beat predicting none, though for electrons only narrowly without the gaps of over 5 eV, but those between two metals on one substrate didn't: they were 0.44 eV off against 0.38, though 70% of those measured at 0.2 eV or more had the right sign. The works were compared with those of 62 pairs, mostly from liquid drops on ceramics or glass and then raised by 28% (the median by which the solid metals' calculated surface energies exceed their liquids' measured surface tensions), and were 0.76 J/m² too high on average, most of all on nitrides, SiC and diamond, and their differences were worse than predicting none (1.04 against 0.54 J/m²). The dipole is unchecked. Where two metals' barriers were calculated to differ by 0.65 eV or more, the measured difference was typically a third of that, so a ranking of metals is the calculation's, and may not hold in real contacts. The 25 electron barriers that were calculated at 0.6 eV or less, with 1.5 eV or more for holes, were 0.5 eV too low on average. About a fifth of the library was added after this comparison: most of its magnets, ordered alloys and semimetals, every crystal of over 24 atoms, and those with Pr, Nd or a noble gas. Eleven electron barriers with those metals, seven of them Cr's, were then 0.77 eV off, or 0.43 without Cr on BN, which was 2.2 eV too low. Three more were stopped unfinished.", "properties": {"electron barrier": {"bar": "missed, with an error in a change of substrate of 0.63 eV, against a bar of 0.40 and 1.31 for predicting no change", "least_change_taken_as_resolved": "0.65 eV"}, "hole barrier": {"bar": "missed, with an error in a change of substrate of 0.80 eV, against a bar of 0.40 and 1.71 for predicting no change", "least_change_taken_as_resolved": "0.8 eV"}}, "failed": {"a barrier's change between two metals on one substrate": "an error of 0.44 eV, against a bar of 0.40 and 0.38 for predicting no change", "work of separation": "an error in a change of 1.04 J/m², against a bar of 0.45 and 0.54 for predicting no change"}}, "known_limit": "Against measurements of liquid metals on crystals with a gap, this method's works of separation did worse than predicting no change. They are those of ideal, clean faces, and can be many times the measured ones, above all on diamond, SiC and nitrides. Where a line on other endings gives only their values, their warnings weren't printed. Such an ending may have a field, charge in its bands, next to no gap or rearranged atoms, as about half of those in a test of junctions did. Our DFT code often warns that a k-mesh, which is shifted off Γ, lacks the crystal's symmetry. For 107 bulk crystals with that warning, the HSE06 gaps were within 0.1 eV of VASP's. Its effect on the slabs is untested.", "warnings": ["Nothing tests whether the two crystals would react, or whether this interface could be grown. Other faces, endings or oxygen contents can give very different values."], "substrate": {"formula": "AlP", "space_group": "F-43m", "lattice_lengths_A": [5.464, 5.464, 5.464], "face": "(110)", "cells_in_the_ending": 1, "outer_planes_before_relaxing": "AlP, AlP at 1.9 Å", "hse06_gap_eV": 2.27, "spin_orbit_coupling_included": false, "bare_ionisation_energy_eV": 6.29, "bare_electron_affinity_eV": 4.02}, "film": {"formula": "TaSi2", "space_group": "P6_422", "lattice_lengths_A": [4.767, 4.767, 6.553], "face": "(10-10)", "cells_in_the_ending": 1, "outer_planes_before_relaxing": "Ta, Si₂ at 0.7 Å, Si at 1.3 Å, Ta₂ at 2.1 Å", "bare_work_function_eV": 3.84}, "fit": "2 cells of TaSi₂(10-10) on 3 of AlP(110), with [0001] along [1-1-2], in 63.3 Å² and 114 atoms; the film is strained by +2.1% and −0.8% in the plane and −0.1% along its normal", "values": {"electron_barrier_eV": 0.88, "hole_barrier_eV": 1.39, "work_of_separation_J_per_m2": 1.94, "shortest_distance_across_A": 2.37, "interface_dipole_eV": -1.06}, "standard_errors": {}, "definitions": {"electron_barrier_eV": "The substrate's conduction edge less the Fermi level.", "hole_barrier_eV": "The Fermi level less the substrate's valence edge.", "work_of_separation_J_per_m2": "The energy to part the interface into two relaxed slabs, with the film still strained.", "shortest_distance_across_A": "The shortest distance between an atom of the substrate and one of the film.", "interface_dipole_eV": "How far joining raises the film's levels against the substrate's, from where a common vacuum level puts them."}, "search": ["the learned potential PET-MAD, with D3's dispersion, relaxed 32 placings of 2 pairs of endings, and has a work of separation of 2.05 J/m² for this one", "AlP ends, before relaxing and in one cell of its face, in AlP, AlP at 1.9 Å", "TaSi₂ ends, before relaxing and in one cell of its face, in Ta, Si₂ at 0.7 Å, Si at 1.3 Å, Ta₂ at 2.1 Å"], "other_endings": ["in the same DFT with TaSi₂ ending in Si₂, Si at 0.7 Å, Ta₂ at 1.4 Å, Si at 2.2 Å, which ranks 0.51 J/m² behind: electron barrier 0.79 eV, hole barrier 1.48 eV, dipole −0.36 eV and work of separation 1.43 J/m²"], "bonding": "shortest distance across 2.37 Å (Ta–P, the film's atom first); contacts within 1.17 times their covalent radii and 0.7 Å of both atoms' shortest: Ta–P 3.2 per nm² at 2.37–2.53 Å, Si–P 1.6 per nm² at 2.43 Å, Si–Al 4.7 per nm² at 2.56–2.68 Å, Ta–Al 3.2 per nm² at 2.89–2.90 Å", "structure": {"cell_A": [[3.863, 5.464, 0.0], [-7.727, 5.464, 0.0], [0.0, 0.0, 44.8]], "symbols": "Al P Al P Al P Al P Al P Al P Al P Al P Al P Al P Al P Al P Al P Al P Al P Al P Al P Al P Al P Al P Al P Al P Al P Al P Al P Al P Al P Al P Al P Al P Si Si Si Ta Ta Si Si Si Ta Si Si Si Ta Ta Si Si Si Ta Si Si Si Ta Ta Si Si Si Ta Si Si Si Ta Ta Si Si Si Ta Si Si Si Ta Ta Si Si Si Ta Si Si Si Ta Ta Si Si Si Ta", "substrate_atoms": 60, "positions_from_the_learned_potential_A": [[-1.94, 7.79, 7.7], [-3.87, 6.69, 7.09], [-3.86, 5.47, 9.11], [-1.93, 9.56, 9.21], [-1.93, 8.18, 11.15], [-3.86, 6.81, 11.11], [-3.86, 5.46, 13.05], [-5.8, 4.1, 13.05], [-1.93, 8.2, 14.99], [-3.86, 6.83, 14.99], [-3.86, 5.46, 16.92], [-5.8, 4.1, 16.92], [-1.93, 8.2, 18.85], [-3.86, 6.83, 18.85], [-3.85, 5.46, 20.77], [-5.79, 4.12, 20.75], [-1.89, 8.19, 22.64], [-3.85, 6.86, 22.67], [-3.87, 5.58, 24.66], [-1.83, 9.48, 24.59], [-5.8, 7.79, 7.7], [-0.0, 1.22, 7.09], [-0.0, 0.0, 9.11], [1.93, 4.1, 9.21], [-5.79, 8.18, 11.15], [0.0, 1.34, 11.11], [0.0, 0.0, 13.05], [1.93, 4.1, 13.05], [1.93, 2.73, 14.99], [0.0, 1.37, 14.99], [0.0, 0.0, 16.92], [1.93, 4.1, 16.92], [1.93, 2.73, 18.85], [-0.0, 1.37, 18.85], [0.01, 0.02, 20.78], [1.94, 4.14, 20.71], [-5.78, 8.18, 22.55], [0.0, 1.42, 22.71], [-7.55, 5.44, 24.55], [1.98, 4.16, 24.37], [-1.94, 2.33, 7.7], [-0.0, 6.69, 7.09], [-0.0, 5.47, 9.11], [-1.93, 4.1, 9.21], [-1.93, 2.72, 11.15], [0.0, 6.81, 11.11], [-0.0, 5.46, 13.05], [-1.93, 4.1, 13.05], [-1.93, 2.73, 14.99], [0.0, 6.83, 14.99], [-0.0, 5.46, 16.92], [-1.93, 4.1, 16.92], [-1.93, 2.73, 18.85], [0.0, 6.83, 18.85], [-0.02, 5.46, 20.79], [-1.94, 4.06, 20.83], [-1.99, 2.71, 22.81], [-0.02, 6.75, 22.78], [-0.13, 5.51, 24.85], [-2.05, 4.04, 24.8], [-3.27, 3.11, 37.71], [-0.07, 4.08, 37.71], [-1.67, 7.69, 37.28], [-1.31, 1.96, 36.58], [-2.04, 5.22, 36.58], [0.26, 6.33, 35.94], [-0.14, 3.84, 35.15], [-3.21, 3.34, 35.15], [2.19, 4.96, 34.53], [-1.4, 2.01, 33.89], [-1.95, 5.18, 33.89], [0.26, 6.33, 33.27], [-3.28, 3.37, 32.51], [-0.07, 3.82, 32.52], [2.19, 4.95, 31.8], [-2.05, 5.22, 31.13], [-1.3, 1.96, 31.13], [0.26, 6.34, 30.51], [-3.3, 3.38, 29.8], [-0.06, 3.79, 29.84], [-1.64, 7.72, 29.19], [-1.38, 1.95, 28.47], [-2.0, 5.22, 28.49], [0.24, 6.38, 27.38], [-0.11, 3.79, 27.23], [-3.1, 3.42, 26.89], [2.12, 4.86, 26.59], [-7.14, 5.84, 37.71], [-3.94, 6.81, 37.71], [2.19, 4.96, 37.28], [-5.17, 4.69, 36.58], [-5.9, 7.95, 36.58], [-3.61, 9.06, 35.94], [-4.0, 6.57, 35.15], [-7.07, 6.08, 35.15], [-1.68, 7.69, 34.53], [-5.27, 4.74, 33.89], [-5.81, 7.91, 33.89], [-3.61, 9.06, 33.27], [-7.15, 6.1, 32.51], [-3.93, 6.55, 32.52], [-1.68, 7.71, 31.77], [-5.91, 7.95, 31.11], [-5.17, 4.71, 31.09], [-3.61, 9.06, 30.48], [-7.18, 6.11, 29.82], [-3.87, 6.55, 29.81], [2.17, 4.94, 29.27], [-5.16, 4.75, 28.37], [-5.87, 7.9, 28.42], [-3.62, 9.06, 27.67], [-3.83, 6.59, 26.99], [-7.26, 6.07, 27.05], [-1.64, 7.85, 26.51]], "relaxed_positions_A": [[-1.94, 7.79, 7.7], [-3.87, 6.69, 7.09], [-3.86, 5.47, 9.11], [-1.93, 9.56, 9.21], [-1.93, 8.18, 11.15], [-3.86, 6.81, 11.11], [-3.86, 5.46, 13.05], [-5.8, 4.1, 13.05], [-1.93, 8.2, 14.99], [-3.86, 6.83, 14.99], [-3.86, 5.46, 16.92], [-5.8, 4.1, 16.92], [-1.93, 8.2, 18.85], [-3.86, 6.83, 18.85], [-3.84, 5.46, 20.77], [-5.79, 4.13, 20.76], [-1.88, 8.21, 22.66], [-3.84, 6.89, 22.66], [-3.84, 5.64, 24.64], [-1.78, 9.52, 24.6], [-5.8, 7.79, 7.7], [-0.0, 1.22, 7.09], [-0.0, 0.0, 9.11], [1.93, 4.1, 9.21], [-5.79, 8.18, 11.15], [0.0, 1.34, 11.11], [0.0, 0.0, 13.05], [1.93, 4.1, 13.05], [1.93, 2.73, 14.99], [0.0, 1.37, 14.99], [0.0, 0.0, 16.92], [1.93, 4.1, 16.92], [1.93, 2.73, 18.85], [0.0, 1.37, 18.85], [-0.0, 0.03, 20.8], [1.93, 4.15, 20.71], [-5.79, 8.2, 22.56], [0.0, 1.42, 22.74], [-7.56, 5.41, 24.56], [2.0, 4.17, 24.38], [-1.94, 2.33, 7.7], [-0.0, 6.69, 7.09], [-0.0, 5.47, 9.11], [-1.93, 4.1, 9.21], [-1.93, 2.72, 11.15], [0.0, 6.81, 11.11], [0.0, 5.46, 13.05], [-1.93, 4.1, 13.05], [-1.93, 2.73, 14.99], [0.0, 6.83, 14.99], [0.0, 5.46, 16.92], [-1.93, 4.1, 16.92], [-1.93, 2.73, 18.85], [0.0, 6.83, 18.85], [-0.02, 5.46, 20.8], [-1.94, 4.06, 20.84], [-2.0, 2.72, 22.83], [-0.03, 6.76, 22.79], [-0.09, 5.48, 24.85], [-2.06, 4.08, 24.82], [-3.27, 3.08, 37.78], [-0.07, 4.05, 37.78], [-1.67, 7.66, 37.35], [-1.31, 1.93, 36.65], [-2.03, 5.19, 36.65], [0.26, 6.29, 36.01], [-0.13, 3.81, 35.22], [-3.2, 3.31, 35.23], [2.19, 4.93, 34.61], [-1.4, 1.98, 33.96], [-1.94, 5.15, 33.96], [0.26, 6.3, 33.34], [-3.28, 3.34, 32.58], [-0.06, 3.79, 32.59], [2.2, 4.92, 31.86], [-2.04, 5.18, 31.16], [-1.29, 1.94, 31.17], [0.26, 6.3, 30.59], [-3.31, 3.34, 29.83], [-0.04, 3.78, 29.84], [-1.61, 7.68, 29.24], [-1.4, 1.91, 28.49], [-1.99, 5.2, 28.52], [0.2, 6.36, 27.36], [-0.08, 3.69, 27.2], [-3.11, 3.41, 26.91], [2.1, 4.85, 26.64], [-7.13, 5.81, 37.78], [-3.93, 6.78, 37.78], [2.2, 4.92, 37.35], [-5.17, 4.66, 36.65], [-5.9, 7.92, 36.65], [-3.6, 9.03, 36.01], [-4.0, 6.54, 35.22], [-7.07, 6.04, 35.23], [-1.67, 7.66, 34.61], [-5.26, 4.71, 33.96], [-5.81, 7.88, 33.96], [-3.6, 9.03, 33.34], [-7.14, 6.07, 32.58], [-3.92, 6.52, 32.59], [-1.68, 7.67, 31.85], [-5.9, 7.9, 31.15], [-5.15, 4.69, 31.13], [-3.6, 9.03, 30.53], [-7.19, 6.08, 29.84], [-3.85, 6.52, 29.86], [2.16, 4.91, 29.33], [-5.14, 4.71, 28.41], [-5.85, 7.86, 28.48], [-3.62, 9.06, 27.72], [-3.79, 6.61, 27.03], [-7.31, 6.12, 27.01], [-1.64, 7.86, 26.51]], "largest_force_eV_per_A": 0.046}, "run_times": ["structure search with the learned potential PET-MAD and D3 (114 atoms): 169 s on 16 vCPUs (Intel Xeon).", "r²SCAN+rVV10 potentials and edges of a bulk crystal in our DFT code (2 atoms): 12 s on 16 vCPUs (AMD EPYC).", "HSE06 band edges of a bulk crystal in our DFT code (2 atoms): 4 s on 16 vCPUs (AMD EPYC).", "r²SCAN+rVV10 relaxation of a slab in our DFT code, 5 runs (54 to 114 atoms): 21 to 234 s each on 16 vCPUs (AMD EPYC, Intel Xeon).", "r²SCAN+rVV10 single point of a slab in our DFT code, 5 runs (54 to 114 atoms): 30 to 121 s each on 16 vCPUs (AMD EPYC, Intel Xeon)."]}